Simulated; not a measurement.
{"series": "Diffusion of Co along interfaces of Cu (fcc)", "what_changes": "the liner or cap", "about": "These values are gathered from the members' own records, and the series may have further members that aren't given here. A pair of members is compared in the methods that have both. The methods disagree on it if two put it in opposite orders, each by more than any stated margin, and it's otherwise too close to tell if one is within that margin. Signs are counted likewise. A percentage is null where the mean size is within the margin. Agreement between methods doesn't show that they're right.", "quantities": [{"quantity": "activation energy in the easiest direction, in eV", "methods_and_checks": [{"for": ["coherent interface of Cu(111) with hcp Co(0001)"], "about": "Each activation energy counts from the lowest state in its own cell, so an interface that binds the mover can have a higher one than the crystal and still carry more. H, B, C, N and O were made to travel only as interstitials. Guests weren't tried inside the liner or cap. This sort missed its lab check, of activation energies along wires' interfaces. Differences between liners or caps were off by 0.39 eV, or 128% of their measured size. Real liners and caps are often amorphous, and ours are crystals."}, {"for": ["coherent interface of Cu(111) with two sheets of h-BN", "coincidence interface of Cu(111) with two sheets of 2H-MoS2", "coincidence interface of Cu(111) with two sheets of graphene"], "about": "r²SCAN+rVV10 forms and saddles in the DFT code, from a learned potential's search, with the other methods as single points on those structures, scaled to their own lattices. They're at 0 K, with one defect in a small periodic cell. Each activation energy counts from the lowest state in its own cell, so an interface that binds the mover can have a higher one than the crystal and still carry more. H, B, C, N and O were made to travel only as interstitials. Guests weren't tried inside the liner or cap. This sort missed its lab check, of activation energies along wires' interfaces. Differences between liners or caps were off by 0.39 eV, or 128% of their measured size. Real liners and caps are often amorphous, and ours are crystals."}, {"for": ["coincidence interface of Cu(001) with TiN(001)", "coincidence interface of Cu(111) with Al-terminated wurtzite AlN(0001)", "coincidence interface of Cu(111) with Al-terminated α-Al2O3(0001)", "coincidence interface of Cu(111) with C-terminated 3C-SiC(-1-1-1)", "coincidence interface of Cu(111) with Mo(110)", "coincidence interface of Cu(111) with N-terminated TiN(111)", "coincidence interface of Cu(111) with N-terminated WC-type TaN(0001)", "coincidence interface of Cu(111) with N-terminated wurtzite AlN(000-1)", "coincidence interface of Cu(111) with O-terminated α-Al2O3(0001)", "coincidence interface of Cu(111) with O-terminated α-quartz SiO2(0001)", "coincidence interface of Cu(111) with Si-terminated 3C-SiC(111)", "coincidence interface of Cu(111) with Ta-terminated WC-type TaN(0001)", "coincidence interface of Cu(111) with Ta-terminated rock-salt TaN(111)", "coincidence interface of Cu(111) with Ta-terminated trigonal Ta2N(0001)", "coincidence interface of Cu(111) with Ti(0001)", "coincidence interface of Cu(111) with Ti-terminated TiN(111)", "coincidence interface of Cu(111) with bcc Ta(110)", "coincidence interface of Cu(111) with β-Si3N4(0001)"], "about": "r²SCAN forms and saddles in the DFT code, from a learned potential's search, with the other methods as single points on those structures, scaled to their own lattices. They're at 0 K, with one defect in a small periodic cell. Each activation energy counts from the lowest state in its own cell, so an interface that binds the mover can have a higher one than the crystal and still carry more. H, B, C, N and O were made to travel only as interstitials. Guests weren't tried inside the liner or cap. This sort missed its lab check, of activation energies along wires' interfaces. Differences between liners or caps were off by 0.39 eV, or 128% of their measured size. Real liners and caps are often amorphous, and ours are crystals."}], "members": [{"member": "coherent interface of Cu(111) with hcp Co(0001)"}, {"member": "coherent interface of Cu(111) with two sheets of h-BN", "note": "For Co as an interstitial, or on a site beside an interstitial Cu atom, at the interface: in RPBE+D4, the program warns that its dispersion energy at its highest point along [-101] may not compare with other structures'.", "r²SCAN+rVV10": 1.48, "rev-vdW-DF2": 1.55, "RPBE+D4": 1.68}, {"member": "coincidence interface of Cu(001) with TiN(001)", "note": "For Co in place of Cu, with one Cu vacancy, at the interface: its highest hop along [110] moves 5 atoms at once, by 9.0 Å in all, in a cell only 9.1 Å wide, so its barrier may depend on that width. For Co as an interstitial, or on a site beside an interstitial Cu atom, at the interface: in this narrow cell it can travel through its periodic image, by a closed row of displaced atoms or by leaving a part of itself behind, which is no lone defect's route. Such forms, and the hops whose proposed paths do so, were set aside. ", "r²SCAN": 1.27, "RPBE": 1.41}, {"member": "coincidence interface of Cu(111) with Al-terminated wurtzite AlN(0001)", "r²SCAN": 1.94, "RPBE": 1.75}, {"member": "coincidence interface of Cu(111) with Al-terminated α-Al2O3(0001)", "r²SCAN": 1.6, "RPBE": 1.31}, {"member": "coincidence interface of Cu(111) with C-terminated 3C-SiC(-1-1-1)", "note": "For Co in place of Cu, with one Cu vacancy, at the interface: at its highest point in either direction the two sides have sheared by 0.4 Å, which one defect couldn't do to a wide interface, so that barrier may depend on the cell's width.", "r²SCAN": 1.34, "RPBE": 1.13}, {"member": "coincidence interface of Cu(111) with Mo(110)", "note": "For Co in place of Cu, with one Cu vacancy, at the interface: at its highest point along [1-21] the two sides have sheared by 0.5 Å, which one defect couldn't do to a wide interface, so that barrier may depend on the cell's width.", "r²SCAN": 1.82, "RPBE": 1.71}, {"member": "coincidence interface of Cu(111) with N-terminated TiN(111)", "r²SCAN": 1.07, "RPBE": 0.98}, {"member": "coincidence interface of Cu(111) with N-terminated WC-type TaN(0001)", "r²SCAN": 1.21}, {"member": "coincidence interface of Cu(111) with N-terminated wurtzite AlN(000-1)", "note": "For Co as an interstitial, or on a site beside an interstitial Cu atom, at the interface: its highest hop along [-101] moves 10 atoms at once, by 12.2 Å in all, in a cell only 9.1 Å wide, so its barrier may depend on that width. ", "r²SCAN": 0.87, "RPBE": 0.87}, {"member": "coincidence interface of Cu(111) with O-terminated α-Al2O3(0001)", "note": "For Co in place of Cu, with one Cu vacancy, at the interface: in this narrow cell its displaced atoms can form a row that closes on its own image, which is no lone defect. Such forms were set aside, with the hops whose proposed paths pass them, though one such form lies 0.24 eV lower in r²SCAN, at the relaxations' settings. For Co in place of Cu, with one Cu vacancy, at the interface: the host can rebuild around it into a structure that is 0.18 eV lower in r²SCAN, at the relaxations' settings. That was set aside, so its forms here are only metastable, and a route through rebuilt ones might have a lower top. For Co in place of Cu, with one Cu vacancy, at the interface: the final single point at its highest point along [-101] may be in another electronic state than the one that was relaxed, or differ by its mesh. Its largest force is 1.61 eV/Å. For Co as an interstitial, or on a site beside an interstitial Cu atom, at the interface: in this narrow cell its displaced atoms can form a row that closes on its own image, which is no lone defect. Such forms were set aside, with the hops whose proposed paths pass them, though one such form lies 1.35 eV lower in r²SCAN, at the relaxations' settings. ", "r²SCAN": 1.37, "RPBE": 0.97}, {"member": "coincidence interface of Cu(111) with O-terminated α-quartz SiO2(0001)", "note": "For Co as an interstitial, or on a site beside an interstitial Cu atom, at the interface: its highest hop along [-101] moves 6 atoms at once, by 8.6 Å in all, in a cell only 8.8 Å wide, so its barrier may depend on that width.", "r²SCAN": 1.06, "RPBE": 1.18}, {"member": "coincidence interface of Cu(111) with Si-terminated 3C-SiC(111)", "note": "For Co in place of Cu, with one Cu vacancy, at the interface: at its highest point in either direction the two sides have sheared by 0.5 Å, which one defect couldn't do to a wide interface, so that barrier may depend on the cell's width.", "r²SCAN": 2.0, "RPBE": 1.83}, {"member": "coincidence interface of Cu(111) with Ta-terminated WC-type TaN(0001)", "note": "For Co as an interstitial, or on a site beside an interstitial Cu atom, at the interface: in this narrow cell its displaced atoms can form a row that closes on its own image, which is no lone defect. Such forms were set aside, with the hops whose proposed paths pass them, though one such form lies 2.55 eV lower in r²SCAN, at the relaxations' settings. ", "r²SCAN": 1.3, "RPBE": 1.26}, {"member": "coincidence interface of Cu(111) with Ta-terminated rock-salt TaN(111)", "note": "For Co in place of Cu, with one Cu vacancy, at the interface: in this narrow cell it can travel through its periodic image, by a closed row of displaced atoms or by leaving a part of itself behind, which is no lone defect's route. Such forms, and the hops whose proposed paths do so, were set aside. For Co as an interstitial, or on a site beside an interstitial Cu atom, at the interface: in this narrow cell it can travel through its periodic image, by a closed row of displaced atoms or by leaving a part of itself behind, which is no lone defect's route. Such forms, and the hops whose proposed paths do so, were set aside. ", "r²SCAN": 1.82, "RPBE": 1.6}, {"member": "coincidence interface of Cu(111) with Ta-terminated trigonal Ta2N(0001)", "note": "This cell has three times the area of our usual one for this interface, in which a defect can join its own image, so other movers' values in that one aren't strictly comparable.", "r²SCAN": 1.61, "RPBE": 1.47}, {"member": "coincidence interface of Cu(111) with Ti(0001)", "note": "For Co in place of Cu, with one Cu vacancy, at the interface: in its lowest form the two sides have sheared by 0.4 Å, which one defect couldn't do to a wide interface, so its energy depends on the cell's coverage.", "r²SCAN": 1.4, "RPBE": 0.94}, {"member": "coincidence interface of Cu(111) with Ti-terminated TiN(111)", "r²SCAN": 1.6, "RPBE": 1.55}, {"member": "coincidence interface of Cu(111) with bcc Ta(110)", "note": "For Co in place of Cu, with one Cu vacancy, at the interface: at its highest point in either direction the two sides have sheared by 0.4 Å, which one defect couldn't do to a wide interface, so that barrier may depend on the cell's width. For Co as an interstitial, or on a site beside an interstitial Cu atom, at the interface: at its highest point in either direction the two sides have sheared by 0.4 Å, which one defect couldn't do to a wide interface, so that barrier may depend on the cell's width.", "r²SCAN": 1.67, "RPBE": 1.44}, {"member": "coincidence interface of Cu(111) with two sheets of 2H-MoS2", "r²SCAN+rVV10": 1.44, "rev-vdW-DF2": 1.6, "RPBE+D4": 2.0}, {"member": "coincidence interface of Cu(111) with two sheets of graphene", "note": "For Co as an interstitial, or on a site beside an interstitial Cu atom, at the interface: in RPBE+D4, the program warns that its dispersion energy at its highest point along [-101] may not compare with other structures'.", "r²SCAN+rVV10": 1.17, "rev-vdW-DF2": 1.17, "RPBE+D4": 1.43}, {"member": "coincidence interface of Cu(111) with β-Si3N4(0001)", "r²SCAN": 1.96, "RPBE": 1.99}]}, {"quantity": "segregation energy of the lowest state, in eV (negative where it's bound)"}, {"quantity": "activation energy in the easiest direction less the perfect crystal's, in eV", "methods_and_checks": [{"for": ["coherent interface of Cu(111) with hcp Co(0001)"], "about": "Each activation energy counts from the lowest state in its own cell, so an interface that binds the mover can have a higher one than the crystal and still carry more. H, B, C, N and O were made to travel only as interstitials. Guests weren't tried inside the liner or cap. This sort missed its lab check, of activation energies along wires' interfaces. Differences between liners or caps were off by 0.39 eV, or 128% of their measured size. Real liners and caps are often amorphous, and ours are crystals."}, {"for": ["coherent interface of Cu(111) with two sheets of h-BN", "coincidence interface of Cu(111) with two sheets of 2H-MoS2", "coincidence interface of Cu(111) with two sheets of graphene"], "about": "r²SCAN+rVV10 forms and saddles in the DFT code, from a learned potential's search, with the other methods as single points on those structures, scaled to their own lattices. They're at 0 K, with one defect in a small periodic cell. Each activation energy counts from the lowest state in its own cell, so an interface that binds the mover can have a higher one than the crystal and still carry more. H, B, C, N and O were made to travel only as interstitials. Guests weren't tried inside the liner or cap. This sort missed its lab check, of activation energies along wires' interfaces. Differences between liners or caps were off by 0.39 eV, or 128% of their measured size. Real liners and caps are often amorphous, and ours are crystals."}, {"for": ["coincidence interface of Cu(001) with TiN(001)", "coincidence interface of Cu(111) with Al-terminated wurtzite AlN(0001)", "coincidence interface of Cu(111) with Al-terminated α-Al2O3(0001)", "coincidence interface of Cu(111) with C-terminated 3C-SiC(-1-1-1)", "coincidence interface of Cu(111) with Mo(110)", "coincidence interface of Cu(111) with N-terminated TiN(111)", "coincidence interface of Cu(111) with N-terminated WC-type TaN(0001)", "coincidence interface of Cu(111) with N-terminated wurtzite AlN(000-1)", "coincidence interface of Cu(111) with O-terminated α-Al2O3(0001)", "coincidence interface of Cu(111) with O-terminated α-quartz SiO2(0001)", "coincidence interface of Cu(111) with Si-terminated 3C-SiC(111)", "coincidence interface of Cu(111) with Ta-terminated WC-type TaN(0001)", "coincidence interface of Cu(111) with Ta-terminated rock-salt TaN(111)", "coincidence interface of Cu(111) with Ta-terminated trigonal Ta2N(0001)", "coincidence interface of Cu(111) with Ti(0001)", "coincidence interface of Cu(111) with Ti-terminated TiN(111)", "coincidence interface of Cu(111) with bcc Ta(110)", "coincidence interface of Cu(111) with β-Si3N4(0001)"], "about": "r²SCAN forms and saddles in the DFT code, from a learned potential's search, with the other methods as single points on those structures, scaled to their own lattices. They're at 0 K, with one defect in a small periodic cell. Each activation energy counts from the lowest state in its own cell, so an interface that binds the mover can have a higher one than the crystal and still carry more. H, B, C, N and O were made to travel only as interstitials. Guests weren't tried inside the liner or cap. This sort missed its lab check, of activation energies along wires' interfaces. Differences between liners or caps were off by 0.39 eV, or 128% of their measured size. Real liners and caps are often amorphous, and ours are crystals."}], "members": [{"member": "coherent interface of Cu(111) with hcp Co(0001)"}, {"member": "coherent interface of Cu(111) with two sheets of h-BN", "note": "For Co as an interstitial, or on a site beside an interstitial Cu atom, at the interface: in RPBE+D4, the program warns that its dispersion energy at its highest point along [-101] may not compare with other structures'.", "r²SCAN+rVV10": -0.63, "rev-vdW-DF2": -0.56, "RPBE+D4": -1.05}, {"member": "coincidence interface of Cu(001) with TiN(001)", "note": "For Co in place of Cu, with one Cu vacancy, at the interface: its highest hop along [110] moves 5 atoms at once, by 9.0 Å in all, in a cell only 9.1 Å wide, so its barrier may depend on that width. For Co as an interstitial, or on a site beside an interstitial Cu atom, at the interface: in this narrow cell it can travel through its periodic image, by a closed row of displaced atoms or by leaving a part of itself behind, which is no lone defect's route. Such forms, and the hops whose proposed paths do so, were set aside. ", "r²SCAN": -0.72, "RPBE": -0.43}, {"member": "coincidence interface of Cu(111) with Al-terminated wurtzite AlN(0001)", "r²SCAN": -0.04, "RPBE": -0.1}, {"member": "coincidence interface of Cu(111) with Al-terminated α-Al2O3(0001)", "r²SCAN": -0.38, "RPBE": -0.53}, {"member": "coincidence interface of Cu(111) with C-terminated 3C-SiC(-1-1-1)", "note": "For Co in place of Cu, with one Cu vacancy, at the interface: at its highest point in either direction the two sides have sheared by 0.4 Å, which one defect couldn't do to a wide interface, so that barrier may depend on the cell's width.", "r²SCAN": -0.64, "RPBE": -0.71}, {"member": "coincidence interface of Cu(111) with Mo(110)", "note": "For Co in place of Cu, with one Cu vacancy, at the interface: at its highest point along [1-21] the two sides have sheared by 0.5 Å, which one defect couldn't do to a wide interface, so that barrier may depend on the cell's width.", "r²SCAN": -0.17, "RPBE": -0.14}, {"member": "coincidence interface of Cu(111) with N-terminated TiN(111)", "RPBE": -0.86}, {"member": "coincidence interface of Cu(111) with N-terminated WC-type TaN(0001)", "r²SCAN": -0.78, "RPBE": -0.93}, {"member": "coincidence interface of Cu(111) with N-terminated wurtzite AlN(000-1)", "note": "For Co as an interstitial, or on a site beside an interstitial Cu atom, at the interface: its highest hop along [-101] moves 10 atoms at once, by 12.2 Å in all, in a cell only 9.1 Å wide, so its barrier may depend on that width. ", "r²SCAN": -1.11, "RPBE": -0.98}, {"member": "coincidence interface of Cu(111) with O-terminated α-Al2O3(0001)", "note": "For Co in place of Cu, with one Cu vacancy, at the interface: in this narrow cell its displaced atoms can form a row that closes on its own image, which is no lone defect. Such forms were set aside, with the hops whose proposed paths pass them, though one such form lies 0.24 eV lower in r²SCAN, at the relaxations' settings. For Co in place of Cu, with one Cu vacancy, at the interface: the host can rebuild around it into a structure that is 0.18 eV lower in r²SCAN, at the relaxations' settings. That was set aside, so its forms here are only metastable, and a route through rebuilt ones might have a lower top. For Co in place of Cu, with one Cu vacancy, at the interface: the final single point at its highest point along [-101] may be in another electronic state than the one that was relaxed, or differ by its mesh. Its largest force is 1.61 eV/Å. For Co as an interstitial, or on a site beside an interstitial Cu atom, at the interface: in this narrow cell its displaced atoms can form a row that closes on its own image, which is no lone defect. Such forms were set aside, with the hops whose proposed paths pass them, though one such form lies 1.35 eV lower in r²SCAN, at the relaxations' settings. ", "RPBE": -0.88}, {"member": "coincidence interface of Cu(111) with O-terminated α-quartz SiO2(0001)", "note": "For Co as an interstitial, or on a site beside an interstitial Cu atom, at the interface: its highest hop along [-101] moves 6 atoms at once, by 8.6 Å in all, in a cell only 8.8 Å wide, so its barrier may depend on that width.", "r²SCAN": -0.93, "RPBE": -0.66}, {"member": "coincidence interface of Cu(111) with Si-terminated 3C-SiC(111)", "note": "For Co in place of Cu, with one Cu vacancy, at the interface: at its highest point in either direction the two sides have sheared by 0.5 Å, which one defect couldn't do to a wide interface, so that barrier may depend on the cell's width.", "r²SCAN": 0.02, "RPBE": -0.01}, {"member": "coincidence interface of Cu(111) with Ta-terminated WC-type TaN(0001)", "note": "For Co as an interstitial, or on a site beside an interstitial Cu atom, at the interface: in this narrow cell its displaced atoms can form a row that closes on its own image, which is no lone defect. Such forms were set aside, with the hops whose proposed paths pass them, though one such form lies 2.55 eV lower in r²SCAN, at the relaxations' settings. "}, {"member": "coincidence interface of Cu(111) with Ta-terminated rock-salt TaN(111)", "note": "For Co in place of Cu, with one Cu vacancy, at the interface: in this narrow cell it can travel through its periodic image, by a closed row of displaced atoms or by leaving a part of itself behind, which is no lone defect's route. Such forms, and the hops whose proposed paths do so, were set aside. For Co as an interstitial, or on a site beside an interstitial Cu atom, at the interface: in this narrow cell it can travel through its periodic image, by a closed row of displaced atoms or by leaving a part of itself behind, which is no lone defect's route. Such forms, and the hops whose proposed paths do so, were set aside. ", "r²SCAN": -0.17, "RPBE": -0.25}, {"member": "coincidence interface of Cu(111) with Ta-terminated trigonal Ta2N(0001)", "note": "This cell has three times the area of our usual one for this interface, in which a defect can join its own image, so other movers' values in that one aren't strictly comparable.", "r²SCAN": -0.38, "RPBE": -0.37}, {"member": "coincidence interface of Cu(111) with Ti(0001)", "note": "For Co in place of Cu, with one Cu vacancy, at the interface: in its lowest form the two sides have sheared by 0.4 Å, which one defect couldn't do to a wide interface, so its energy depends on the cell's coverage.", "r²SCAN": -0.59}, {"member": "coincidence interface of Cu(111) with Ti-terminated TiN(111)", "r²SCAN": -0.38, "RPBE": -0.3}, {"member": "coincidence interface of Cu(111) with bcc Ta(110)", "note": "For Co in place of Cu, with one Cu vacancy, at the interface: at its highest point in either direction the two sides have sheared by 0.4 Å, which one defect couldn't do to a wide interface, so that barrier may depend on the cell's width. For Co as an interstitial, or on a site beside an interstitial Cu atom, at the interface: at its highest point in either direction the two sides have sheared by 0.4 Å, which one defect couldn't do to a wide interface, so that barrier may depend on the cell's width.", "r²SCAN": -0.31, "RPBE": -0.41}, {"member": "coincidence interface of Cu(111) with two sheets of 2H-MoS2", "r²SCAN+rVV10": -0.67, "rev-vdW-DF2": -0.51, "RPBE+D4": -0.73}, {"member": "coincidence interface of Cu(111) with two sheets of graphene", "note": "For Co as an interstitial, or on a site beside an interstitial Cu atom, at the interface: in RPBE+D4, the program warns that its dispersion energy at its highest point along [-101] may not compare with other structures'.", "r²SCAN+rVV10": -0.94, "rev-vdW-DF2": -0.94, "RPBE+D4": -1.3}, {"member": "coincidence interface of Cu(111) with β-Si3N4(0001)", "r²SCAN": -0.02, "RPBE": 0.14}]}, {"quantity": "activation energy of that mover's dilute flux in the easiest direction less the perfect crystal's, in eV (with the segregation energy counted)", "methods_and_checks": [{"for": ["coherent interface of Cu(111) with hcp Co(0001)"], "about": "Each activation energy counts from the lowest state in its own cell, so an interface that binds the mover can have a higher one than the crystal and still carry more. H, B, C, N and O were made to travel only as interstitials. Guests weren't tried inside the liner or cap. This sort missed its lab check, of activation energies along wires' interfaces. Differences between liners or caps were off by 0.39 eV, or 128% of their measured size. Real liners and caps are often amorphous, and ours are crystals."}, {"for": ["coherent interface of Cu(111) with two sheets of h-BN", "coincidence interface of Cu(111) with two sheets of 2H-MoS2", "coincidence interface of Cu(111) with two sheets of graphene"], "about": "r²SCAN+rVV10 forms and saddles in the DFT code, from a learned potential's search, with the other methods as single points on those structures, scaled to their own lattices. They're at 0 K, with one defect in a small periodic cell. Each activation energy counts from the lowest state in its own cell, so an interface that binds the mover can have a higher one than the crystal and still carry more. H, B, C, N and O were made to travel only as interstitials. Guests weren't tried inside the liner or cap. This sort missed its lab check, of activation energies along wires' interfaces. Differences between liners or caps were off by 0.39 eV, or 128% of their measured size. Real liners and caps are often amorphous, and ours are crystals."}, {"for": ["coincidence interface of Cu(001) with TiN(001)", "coincidence interface of Cu(111) with Al-terminated wurtzite AlN(0001)", "coincidence interface of Cu(111) with Al-terminated α-Al2O3(0001)", "coincidence interface of Cu(111) with C-terminated 3C-SiC(-1-1-1)", "coincidence interface of Cu(111) with Mo(110)", "coincidence interface of Cu(111) with N-terminated TiN(111)", "coincidence interface of Cu(111) with N-terminated WC-type TaN(0001)", "coincidence interface of Cu(111) with N-terminated wurtzite AlN(000-1)", "coincidence interface of Cu(111) with O-terminated α-Al2O3(0001)", "coincidence interface of Cu(111) with O-terminated α-quartz SiO2(0001)", "coincidence interface of Cu(111) with Si-terminated 3C-SiC(111)", "coincidence interface of Cu(111) with Ta-terminated WC-type TaN(0001)", "coincidence interface of Cu(111) with Ta-terminated rock-salt TaN(111)", "coincidence interface of Cu(111) with Ta-terminated trigonal Ta2N(0001)", "coincidence interface of Cu(111) with Ti(0001)", "coincidence interface of Cu(111) with Ti-terminated TiN(111)", "coincidence interface of Cu(111) with bcc Ta(110)", "coincidence interface of Cu(111) with β-Si3N4(0001)"], "about": "r²SCAN forms and saddles in the DFT code, from a learned potential's search, with the other methods as single points on those structures, scaled to their own lattices. They're at 0 K, with one defect in a small periodic cell. Each activation energy counts from the lowest state in its own cell, so an interface that binds the mover can have a higher one than the crystal and still carry more. H, B, C, N and O were made to travel only as interstitials. Guests weren't tried inside the liner or cap. This sort missed its lab check, of activation energies along wires' interfaces. Differences between liners or caps were off by 0.39 eV, or 128% of their measured size. Real liners and caps are often amorphous, and ours are crystals."}], "members": [{"member": "coherent interface of Cu(111) with hcp Co(0001)"}, {"member": "coherent interface of Cu(111) with two sheets of h-BN", "note": "For Co as an interstitial, or on a site beside an interstitial Cu atom, at the interface: in RPBE+D4, the program warns that its dispersion energy at its highest point along [-101] may not compare with other structures'.", "r²SCAN+rVV10": -0.62, "rev-vdW-DF2": -0.52, "RPBE+D4": -1.06}, {"member": "coincidence interface of Cu(001) with TiN(001)", "note": "For Co in place of Cu, with one Cu vacancy, at the interface: its highest hop along [110] moves 5 atoms at once, by 9.0 Å in all, in a cell only 9.1 Å wide, so its barrier may depend on that width. For Co as an interstitial, or on a site beside an interstitial Cu atom, at the interface: in this narrow cell it can travel through its periodic image, by a closed row of displaced atoms or by leaving a part of itself behind, which is no lone defect's route. Such forms, and the hops whose proposed paths do so, were set aside. ", "r²SCAN": -1.11, "RPBE": -0.94}, {"member": "coincidence interface of Cu(111) with Al-terminated wurtzite AlN(0001)", "RPBE": -0.17}, {"member": "coincidence interface of Cu(111) with Al-terminated α-Al2O3(0001)"}, {"member": "coincidence interface of Cu(111) with C-terminated 3C-SiC(-1-1-1)", "note": "For Co in place of Cu, with one Cu vacancy, at the interface: at its highest point in either direction the two sides have sheared by 0.4 Å, which one defect couldn't do to a wide interface, so that barrier may depend on the cell's width.", "r²SCAN": -0.86, "RPBE": -0.87}, {"member": "coincidence interface of Cu(111) with Mo(110)", "note": "For Co in place of Cu, with one Cu vacancy, at the interface: at its highest point along [1-21] the two sides have sheared by 0.5 Å, which one defect couldn't do to a wide interface, so that barrier may depend on the cell's width.", "r²SCAN": -0.41, "RPBE": -0.52}, {"member": "coincidence interface of Cu(111) with N-terminated TiN(111)", "r²SCAN": -1.2, "RPBE": -1.17}, {"member": "coincidence interface of Cu(111) with N-terminated WC-type TaN(0001)", "r²SCAN": -1.17, "RPBE": -1.33}, {"member": "coincidence interface of Cu(111) with N-terminated wurtzite AlN(000-1)", "note": "For Co as an interstitial, or on a site beside an interstitial Cu atom, at the interface: its highest hop along [-101] moves 10 atoms at once, by 12.2 Å in all, in a cell only 9.1 Å wide, so its barrier may depend on that width. "}, {"member": "coincidence interface of Cu(111) with O-terminated α-Al2O3(0001)", "note": "For Co in place of Cu, with one Cu vacancy, at the interface: in this narrow cell its displaced atoms can form a row that closes on its own image, which is no lone defect. Such forms were set aside, with the hops whose proposed paths pass them, though one such form lies 0.24 eV lower in r²SCAN, at the relaxations' settings. For Co in place of Cu, with one Cu vacancy, at the interface: the host can rebuild around it into a structure that is 0.18 eV lower in r²SCAN, at the relaxations' settings. That was set aside, so its forms here are only metastable, and a route through rebuilt ones might have a lower top. For Co in place of Cu, with one Cu vacancy, at the interface: the final single point at its highest point along [-101] may be in another electronic state than the one that was relaxed, or differ by its mesh. Its largest force is 1.61 eV/Å. For Co as an interstitial, or on a site beside an interstitial Cu atom, at the interface: in this narrow cell its displaced atoms can form a row that closes on its own image, which is no lone defect. Such forms were set aside, with the hops whose proposed paths pass them, though one such form lies 1.35 eV lower in r²SCAN, at the relaxations' settings. ", "r²SCAN": -2.03, "RPBE": -2.1}, {"member": "coincidence interface of Cu(111) with O-terminated α-quartz SiO2(0001)", "note": "For Co as an interstitial, or on a site beside an interstitial Cu atom, at the interface: its highest hop along [-101] moves 6 atoms at once, by 8.6 Å in all, in a cell only 8.8 Å wide, so its barrier may depend on that width.", "r²SCAN": -1.32, "RPBE": -0.86}, {"member": "coincidence interface of Cu(111) with Si-terminated 3C-SiC(111)", "note": "For Co in place of Cu, with one Cu vacancy, at the interface: at its highest point in either direction the two sides have sheared by 0.5 Å, which one defect couldn't do to a wide interface, so that barrier may depend on the cell's width.", "r²SCAN": -0.24, "RPBE": -0.41}, {"member": "coincidence interface of Cu(111) with Ta-terminated WC-type TaN(0001)", "note": "For Co as an interstitial, or on a site beside an interstitial Cu atom, at the interface: in this narrow cell its displaced atoms can form a row that closes on its own image, which is no lone defect. Such forms were set aside, with the hops whose proposed paths pass them, though one such form lies 2.55 eV lower in r²SCAN, at the relaxations' settings. ", "r²SCAN": -0.99, "RPBE": -1.08}, {"member": "coincidence interface of Cu(111) with Ta-terminated rock-salt TaN(111)", "note": "For Co in place of Cu, with one Cu vacancy, at the interface: in this narrow cell it can travel through its periodic image, by a closed row of displaced atoms or by leaving a part of itself behind, which is no lone defect's route. Such forms, and the hops whose proposed paths do so, were set aside. For Co as an interstitial, or on a site beside an interstitial Cu atom, at the interface: in this narrow cell it can travel through its periodic image, by a closed row of displaced atoms or by leaving a part of itself behind, which is no lone defect's route. Such forms, and the hops whose proposed paths do so, were set aside. ", "r²SCAN": -0.45, "RPBE": -0.63}, {"member": "coincidence interface of Cu(111) with Ta-terminated trigonal Ta2N(0001)", "note": "This cell has three times the area of our usual one for this interface, in which a defect can join its own image, so other movers' values in that one aren't strictly comparable.", "r²SCAN": -0.66, "RPBE": -0.76}, {"member": "coincidence interface of Cu(111) with Ti(0001)", "note": "For Co in place of Cu, with one Cu vacancy, at the interface: in its lowest form the two sides have sheared by 0.4 Å, which one defect couldn't do to a wide interface, so its energy depends on the cell's coverage.", "r²SCAN": -0.87}, {"member": "coincidence interface of Cu(111) with Ti-terminated TiN(111)", "r²SCAN": -0.6, "RPBE": -0.68}, {"member": "coincidence interface of Cu(111) with bcc Ta(110)", "note": "For Co in place of Cu, with one Cu vacancy, at the interface: at its highest point in either direction the two sides have sheared by 0.4 Å, which one defect couldn't do to a wide interface, so that barrier may depend on the cell's width. For Co as an interstitial, or on a site beside an interstitial Cu atom, at the interface: at its highest point in either direction the two sides have sheared by 0.4 Å, which one defect couldn't do to a wide interface, so that barrier may depend on the cell's width.", "r²SCAN": -0.59, "RPBE": -0.88}, {"member": "coincidence interface of Cu(111) with two sheets of 2H-MoS2", "r²SCAN+rVV10": -0.71, "rev-vdW-DF2": -0.82, "RPBE+D4": -1.3}, {"member": "coincidence interface of Cu(111) with two sheets of graphene", "note": "For Co as an interstitial, or on a site beside an interstitial Cu atom, at the interface: in RPBE+D4, the program warns that its dispersion energy at its highest point along [-101] may not compare with other structures'.", "r²SCAN+rVV10": -0.93, "rev-vdW-DF2": -0.89, "RPBE+D4": -1.26}, {"member": "coincidence interface of Cu(111) with β-Si3N4(0001)", "r²SCAN": -0.28, "RPBE": -0.2}]}]}